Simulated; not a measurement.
{"formula": "NbTcS4", "space_group": "Pm", "property": "band gap", "method": {"name": "HSE06, without phonons or spin–orbit coupling, but for the values that name the coupling", "program": "dft", "known_error": "In our tests on 27 semiconductors to which it gave under 1 eV, HSE06 missed the measured gap by 0.2 eV on average."}, "notes": ["HSE06's band edges were sought on its k-mesh, at points where the ground state's bands lie at or near their edges, and where its own levels pointed to a narrower gap. So a place that symmetry doesn't fix is usually taken from those bands, and is only rough.", "Coordinates of k are in the reciprocal axes of the conventional cell."], "structure": {"cell": {"a": 5.549, "b": 3.209, "c": 6.458, "beta": 107.12}, "sites": [["Nb", "1a", 0, 0, 0], ["Tc", "1b", 0.502, 0.5, 0.0002], ["S", "1a", 0.255, 0, 0.7515], ["S", "1a", 0.4249, 0, 0.2482], ["S", "1b", 0.7364, 0.5, 0.744], ["S", "1b", 0.9122, 0.5, 0.257]], "relaxed_in": "r²SCAN+rVV10", "starting_structure": "a guess, made by putting other elements into another crystal's structure, and relaxing or resizing it with learned potentials"}, "values": {"band_gap_eV": 0.94, "gap_type": "indirect", "valence_top_at": "zone-boundary point k = (0, 0, 0.5)", "conduction_bottom_at": "near k = (0, 0.4, 0)", "least_direct_gap_eV": 1.81, "least_direct_gap_at": "near k = (0, 0.33, 0)", "band_gap_with_spin_orbit_eV": 0.93}, "ground_state": {"method": "r²SCAN+rVV10", "program": "dft", "energy_above_hull_meV_per_atom": 0, "band_gap_eV": 0.45, "magnetic_order": "none"}, "notes_on_the_results": {"notes": ["The gap with spin–orbit coupling is HSE06's, less the 0.01 eV that the coupling takes from the gap in r²SCAN on this structure."]}, "run_times": {"this_property": ["HSE06 single point with band energies (6 atoms, 150 k-points, bands at 8 k-points): 16 s on 16 vCPUs (AMD EPYC).", "HSE06 single point (6 atoms, 150 k-points): 14 s on 16 vCPUs (AMD EPYC).", "r²SCAN single point, 2 runs (6 atoms): 4 s (96 k-points) and 7 s (336 k-points) on 4 vCPUs (AMD EPYC).", "r²SCAN single point with band energies (6 atoms, 200 k-points, bands at 323 k-points): 8 s on 16 vCPUs (AMD EPYC).", "r²SCAN single point with band energies (6 atoms, 200 k-points, bands at 41 k-points): 7 s on 4 vCPUs (AMD EPYC).", "r²SCAN+SOC single point with band energies (6 atoms, 140 k-points, with a search for the band edges over many further k-points): 17 s on 16 vCPUs (AMD EPYC).", "Together these used 16 vCPU-minutes.", "Of these, the runs added for a study of the band edges with spin–orbit coupling (methods run: r²SCAN, r²SCAN+SOC) used 7.9 vCPU-minutes.", "A calculation may also rest on runs that weren't added for it."]}}